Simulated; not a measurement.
{"material": "amorphous Si₆₉Sr₃₁ oxynitride with 28% N", "family": "silicate, aluminate and oxynitride glasses", "design": {"Al": 0, "Mg": 0, "Sr": 31, "La": 0, "Y": 0, "Sc": 0, "Ta": 0, "Ti": 0, "nitrogen": 28}, "nominal_atomic_percent": {"Si": 27.8, "Sr": 12.49, "O": 43.0, "N": 16.72}, "method": "One small cell of this glass, which a learned potential quenched from the melt. r²SCAN in the DFT code relaxed the atoms without spin, in a cell whose volume the potential had set, and HSE06 was run on the result. A gap lies between a cell's highest filled and lowest empty levels at Γ, so tail and defect states count. The formation energy is from the elements' crystals and O₂ and N₂ molecules, with no correction. The quench is many orders of magnitude faster than any real melt's, and the glass has no hydrogen or pores, so a deposited film may be denser or lighter. This composition may crystallise, unmix or lose nitrogen when it is really melted.", "check_against_measurements": "None of these values has been checked against measurements.", "atoms_in_the_cell": {"N": 14, "O": 35, "Si": 23, "Sr": 10}, "shows_crystalline_order": false, "formation_energy_ev_per_atom": -2.457, "r2scan_gap_ev": 3.22, "hse06_gap_ev": 4.088, "relaxation": {"converged": true, "steps": 8, "energy_change_ev": -0.118, "largest_force_left_ev_per_angstrom": 0.051}, "structure_from_the_learned_potential": {"cubic_cell_side_angstrom": 10.529, "positions_angstrom": {"N": [[4.554, 1.116, 4.898], [1.386, 6.758, 5.15], [4.954, 8.627, 0.677], [4.304, 5.939, 5.13], [7.467, 9.526, 1.635], [8.452, 2.809, 9.482], [4.692, 1.693, 7.604], [7.992, 5.554, 8.179], [5.796, 5.352, 2.608], [3.237, 6.144, 0.645], [3.953, 1.853, 1.353], [6.396, 7.62, 4.231], [2.594, 2.406, 9.438], [7.946, 4.592, 0.654]], "O": [[0.129, 0.517, 7.839], [0.401, 9.123, 5.906], [6.634, 8.897, 9.495], [1.281, 1.356, 1.147], [5.33, 3.541, 5.69], [6.711, 2.231, 1.237], [1.815, 0.845, 5.877], [4.11, 4.393, 7.878], [4.589, 7.28, 7.809], [9.895, 0.086, 10.509], [7.671, 0.096, 4.024], [2.616, 4.293, 5.79], [7.13, 6.928, 0.747], [9.906, 4.47, 6.272], [10.264, 4.839, 9.425], [4.015, 7.506, 2.886], [8.478, 6.524, 5.574], [9.954, 10.468, 2.588], [5.163, 3.188, 9.842], [8.361, 5.987, 2.999], [7.055, 1.713, 5.99], [9.304, 2.276, 1.598], [9.008, 8.378, 3.685], [5.596, 0.587, 10.089], [2.793, 9.978, 3.866], [10.251, 6.94, 7.38], [2.536, 5.028, 3.315], [1.979, 8.001, 7.713], [9.643, 0.928, 5.496], [3.675, 9.394, 6.257], [0.75, 6.102, 1.872], [3.846, 9.492, 8.846], [7.85, 9.855, 6.657], [1.976, 3.787, 1.257], [2.264, 8.629, 0.948]], "Si": [[2.515, 2.387, 0.624], [7.984, 7.155, 4.13], [6.724, 8.472, 0.665], [4.21, 4.569, 6.242], [8.652, 4.547, 9.439], [2.609, 5.699, 4.825], [5.312, 1.967, 0.417], [10.221, 0.937, 1.286], [0.885, 7.65, 6.468], [8.042, 0.486, 5.578], [7.243, 5.635, 1.799], [5.126, 9.612, 9.818], [3.568, 8.464, 7.553], [8.486, 9.748, 2.892], [5.197, 6.544, 3.689], [4.049, 2.799, 8.618], [8.108, 2.886, 0.609], [0.359, 0.196, 6.291], [3.575, 7.706, 1.25], [2.171, 5.34, 1.695], [9.15, 5.726, 6.925], [3.206, 0.146, 5.24], [5.392, 1.889, 6.137]], "Sr": [[5.351, 5.671, 9.651], [6.774, 7.763, 6.95], [1.097, 8.529, 3.192], [5.216, 9.886, 3.172], [10.285, 4.656, 3.798], [0.818, 6.816, 9.969], [0.566, 3.075, 7.916], [8.224, 0.436, 8.839], [4.505, 3.232, 3.316], [1.646, 10.417, 9.618]]}}, "structure_relaxed_by_dft": {"cubic_cell_side_angstrom": 10.529, "positions_angstrom": {"N": [[4.556, 1.104, 4.895], [1.409, 6.79, 5.16], [4.958, 8.557, 0.667], [4.323, 5.896, 5.101], [7.478, 9.519, 1.61], [8.496, 2.837, 9.444], [4.702, 1.662, 7.62], [7.975, 5.583, 8.179], [5.8, 5.374, 2.588], [3.216, 6.114, 0.683], [3.965, 1.87, 1.408], [6.409, 7.641, 4.236], [2.605, 2.4, 9.472], [7.942, 4.589, 0.639]], "O": [[0.114, 0.543, 7.822], [0.396, 9.131, 5.912], [6.633, 8.918, 9.495], [1.286, 1.32, 1.127], [5.327, 3.518, 5.705], [6.73, 2.207, 1.202], [1.826, 0.81, 5.873], [4.116, 4.366, 7.888], [4.57, 7.27, 7.816], [9.91, 0.066, 10.469], [7.654, 0.104, 3.989], [2.608, 4.331, 5.829], [7.16, 6.911, 0.704], [9.917, 4.492, 6.303], [10.258, 4.886, 9.426], [4.012, 7.495, 2.901], [8.511, 6.549, 5.567], [9.954, 10.463, 2.553], [5.167, 3.175, 9.855], [8.371, 6.011, 2.996], [7.057, 1.656, 6.019], [9.31, 2.255, 1.542], [9.015, 8.399, 3.688], [5.542, 0.572, 10.126], [2.822, 9.944, 3.855], [10.26, 6.957, 7.394], [2.487, 5.032, 3.349], [1.97, 8.041, 7.739], [9.644, 0.914, 5.461], [3.692, 9.372, 6.249], [0.722, 6.103, 1.87], [3.85, 9.499, 8.844], [7.898, 9.805, 6.609], [1.931, 3.763, 1.31], [2.277, 8.621, 0.962]], "Si": [[2.518, 2.382, 0.659], [7.997, 7.172, 4.132], [6.736, 8.45, 0.651], [4.216, 4.554, 6.254], [8.652, 4.577, 9.431], [2.619, 5.713, 4.851], [5.305, 1.969, 0.434], [10.223, 0.921, 1.243], [0.885, 7.672, 6.48], [8.046, 0.456, 5.546], [7.256, 5.635, 1.791], [5.114, 9.586, 9.835], [3.566, 8.466, 7.561], [8.489, 9.753, 2.877], [5.22, 6.562, 3.688], [4.063, 2.768, 8.632], [8.116, 2.887, 0.567], [0.358, 0.205, 6.28], [3.565, 7.674, 1.271], [2.131, 5.324, 1.716], [9.147, 5.746, 6.943], [3.217, 0.124, 5.224], [5.394, 1.866, 6.15]], "Sr": [[5.314, 5.653, 9.68], [6.734, 7.766, 6.914], [1.099, 8.544, 3.192], [5.189, 9.96, 3.085], [10.289, 4.7, 3.861], [0.785, 6.859, 10.003], [0.532, 3.095, 7.984], [8.203, 0.476, 8.791], [4.498, 3.291, 3.345], [1.662, 10.443, 9.576]]}}, "run_times": ["a learned potential's quench at 7 K/ps in LAMMPS, 4 melts to a run, 4 runs (397 to 402 atoms): 3,957 to 4,118 s each on 4 vCPUs (AMD EPYC).", "a learned potential's quench of 6 small cells in LAMMPS (82 atoms): 270 s on 4 vCPUs (AMD EPYC).", "r²SCAN relaxation, 6 runs (77 to 84 atoms): 28 to 81 s each on 16 vCPUs (AMD EPYC).", "r²SCAN single point, 6 runs (77 to 84 atoms): 6 to 12 s each on 16 vCPUs (AMD EPYC).", "HSE06 single point, 6 runs (77 to 84 atoms): 19 to 27 s each on 16 vCPUs (AMD EPYC, Intel Xeon)."]}